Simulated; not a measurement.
{"film": "amorphous In–Ga–Zn oxide (In:Ga:Zn = 5:1:6)", "defect": "an oxygen vacancy", "series": "Oxygen vacancies in amorphous In–Ga–Zn oxide (In:Ga:Zn = 5:1:6), from site to site", "method": "Plane-wave PAW DFT in our DFT code, at the one k-point (¼, ¼, ¼) and at the film's own fixed lattice. r²SCAN found the structures, with the middle of a smooth cutoff at 330 eV in the searches and then at 540 eV. HSE06, DD-PBE0 and HISS are single points at those structures, at 510 eV. DD-PBE0 has 1/ε∞ = 0.256 of exact exchange, by the film's calculated ε∞, and HISS is a double range-separated hybrid. An even number of electrons was relaxed without spin, and then tested for a lower magnetic state in r²SCAN, but in the hybrids only at saddles with a narrow gap. \"HSE06, relaxed\" is no single point, but has each structure converged again in HSE06. At each charge DFT relaxed starting structures about the site, and for a full shell that stayed there a learned potential proposed more. The lowest form at the site was taken, which needn't be the lowest in the cell. Where hops were searched, it then settled, step by step, into any lower minimum that it reaches with its electrons kept, either over less than 0.2 eV or, if that minimum is no hop away, by a way no higher than its lowest hop. Values are for the settled form unless they say otherwise. A vacancy lies at that O site of the perfect film which is left over when all O are matched to those by the least movement, so it can move while trapped electrons stay on some of the same metals. An ionised one often settles at another site, and its main level then includes that move. Annealing, which wasn't done, would let an ionised one find lower sites and the glass close up further about it, and so raise its levels. A hop moves an O or H by over 1.5 Å to another site, or changes what an H is bonded to. It keeps any trapped electrons at every minimum and saddle on its way, and in r²SCAN has a barrier back of at least 0.15 eV. Its barrier is r²SCAN's highest saddle over the start, with no zero-point energy or correction for images. Where it has several, those within 0.1 eV of that one were tested too, and some lower ones, as where its prefactor is large. Its rate adds the waiting time over any of them that lengthens the wait by a quarter or more in some method. An untested one may still be the slowest. A rate is along that one way, and counts no time in any minimum but the start. A hop's end may fall further. A single hop may be undone, so these aren't the activation energies of diffusion. Climbing-image nudged elastic bands (NEBs) ran towards the likeliest neighbouring minima. A saddle was sought at each hump, and any that converged was relaxed down both sides, until saddles, or NEBs with no hump, joined the two ends, or a few rounds had run. The lowest hops found are given, with each sort of end in turn. Rates are from harmonic transition-state theory with quantum modes and no thermal expansion, times Skodje and Truhlar's tunnelling factor for a parabolic barrier. A prefactor is one saddle's rate divided by exp(−barrier/kT), so it includes the zero-point energy, which the barrier leaves out. Every method's rate has r²SCAN's prefactor, in which any other mode within 15 cm⁻¹ of zero counts as 15. The modes are the whole cell's, at the lower cutoff. Structures and charges are r²SCAN's. In, Ga and Zn count as bonded to O within 2.65, 2.35 and 2.5 Å, and to H within 2.45, 2.2 and 2.25. A bond to O is broken or made if it passes that by 0.15 Å on both sides. Coordinates are in Å from the O, the vacant site, the H or the middle of two H.", "film's_making": "The film is modelled by 7 cubic, periodic and stoichiometric cells of 162 atoms, with no surface and no hydrogen of their own. A learned potential cooled each from a melt, at 10 K/ps from 1,900 to 700 K, at no pressure. 1 more of this film's cells was dropped for beginning to crystallise. r²SCAN relaxed the cells to zero pressure, though a cube keeps a shear stress of about 1 GPa, and aged them: it put a vacancy (neutral, and +2) or a proton at each O, or a hydride beside each metal atom, relaxed, undid that and relaxed again, and kept any form that was over 0.04 eV lower with no O–O or metal–metal bond. A wider search can still find lower ones. A sputtered or ALD film isn't made so, and its structure may differ.", "known_errors": "At 34 sites r²SCAN's search was repeated with twice the effort and another seed. Of their 50 lowest barriers, 37 stayed within 0.05 eV. The rest moved by a median of 24%, and three several-fold, mostly as the defect began in another form. At the full cutoff and with opposite finite differences, 12 hops' r²SCAN prefactors moved by 0.08 of a decade (root mean square; 20%), but the harmonic approximation itself wasn't tested. Converged again in cells eight times as large, in r²SCAN at the lower cutoff, 61 barriers moved by 0.10 eV (root mean square; 12% of their mean), and most where the defect rearranges the film widely. Nine more had saddles whose filled level lay over r²SCAN's conduction edge or within 0.3 eV of it, and at least four of those ionised. Even with their electrons kept at the defect, the nine fell by 25% on average (17% in HSE06 at those structures), and two by over 75%. At the same structures, 31 r²SCAN barriers differed in VASP by 0.05 eV (root mean square; 6%). Against the RPA at the same structures, 36 barriers of defects with H were on average 12% lower in r²SCAN, and 7 to 8% in HSE06 and DD-PBE0, while HISS's scattered by 12%. For 24 of bare vacancies, the root mean square difference was 5% in HSE06 and DD-PBE0, 10% in r²SCAN and 14% in HISS. ", "lab_check": "We found no measured barrier or rate that is known to be this defect's, so these values are unchecked. Models of films' anneals and transistors' drift that were built on like calculations have missed their tests against measurements.", "cell": {"atoms": "In30 Ga6 Zn36 O90", "side_Å": 12.76, "film's_density_g/cm³": 6.14}, "site": "cell 2, site 112 (InZn3), an O that was chosen at random, apart from its cell's others", "charges": [{"charge": "+2", "start": {"vacant_O_site_in_the_perfect_film": {"its_metals_(and_how_many_O_each_has)": "Zn at 1.93 Å (4 O), Zn at 1.95 Å (4 O), In at 2.03 Å (4 O), Zn at 2.43 Å (5 O)", "Bader_charge_e": -1.28, "electron's_potential_energy_over_the_mean_at_O_eV": 0.31}}, "search": "12 relaxations at neighbouring places, 39 NEBs and 37 saddles, after pooling with another search in this cell", "hops": [{"hop": "the vacancy moves", "saddles_on_the_way": 2, "film's_change": {"furthest_move": "O by 1.77 Å", "move_over_0.5_Å": "10 O, 2 Zn and 2 In", "bonds_broken": "6 In–O, 1 Ga–O and 4 Zn–O", "bonds_made": "5 In–O and 3 Zn–O"}, "saddle": {"its_unstable_mode_moves_most": "O", "moving_O's_metals": "Zn at 2.05 Å (4 O), In at 2.23 Å (6 O), In at 2.51 Å (6 O)", "atoms_within_3.5_Å_of_the_moving_O_xyz": "O 0.00 0.00 0.00; Zn 0.24 -1.36 1.52; In -0.40 2.17 0.33; Ga -2.31 -0.54 0.21; In 2.49 -0.01 -0.24; In -0.36 -1.61 -2.14; O -2.43 1.23 0.62; O 1.94 -2.00 0.59; O 1.69 -0.99 -2.14; O -1.66 -2.11 1.14; In 0.99 1.15 -2.57; O -2.43 -1.59 -1.36; O -0.87 0.28 -3.08; O 2.64 1.62 1.02; O -0.29 2.69 -1.87; O -0.14 2.34 2.38", "imaginary_wavenumber_cm⁻¹": 120}, "end": {"metals_about_the_emptied_site": "In3Zn"}, "end_over_the_start_eV": {"r²SCAN": -0.33, "HSE06": -0.28, "DD-PBE0": -0.29, "HISS": -0.38}, "barrier_eV": {"r²SCAN": 0.31, "HSE06": 0.46, "DD-PBE0": 0.46, "HISS": 0.59, "HSE06, relaxed": 0.44}, "barrier's_range_across_methods": {"eV": 0.28, "percent_of_their_mean": 63}, "zero-point_change_eV": -0.06, "other_saddles_that_slow_it": [{"over_r²SCAN's_highest_eV": {"r²SCAN": -0.15, "HSE06": -0.22, "DD-PBE0": -0.23, "HISS": -0.32}, "imaginary_wavenumber_cm⁻¹": 100, "zero-point_change_eV": -0.03, "prefactor_THz": {"100 °C": 8.4, "250 °C": 7.8, "400 °C": 7.6}}], "rates": {"100 °C": {"prefactor_THz": 94.0, "log10_of_the_rate_per_second": {"r²SCAN": 9.7, "HSE06": 7.8, "DD-PBE0": 7.7, "HISS": 5.9, "HSE06, relaxed": 8.0}, "range_in_decades": 3.8}, "250 °C": {"prefactor_THz": 78.0, "log10_of_the_rate_per_second": {"r²SCAN": 10.8, "HSE06": 9.5, "DD-PBE0": 9.4, "HISS": 8.2, "HSE06, relaxed": 9.6}, "range_in_decades": 2.6}, "400 °C": {"prefactor_THz": 72.0, "log10_of_the_rate_per_second": {"r²SCAN": 11.3, "HSE06": 10.4, "DD-PBE0": 10.3, "HISS": 9.4, "HSE06, relaxed": 10.5}, "range_in_decades": 1.9}}, "notes": ["At the end, relaxing in HSE06 led to another structure, with a move of 0.9 Å, so that has no value.", "Its rates count the other saddle given too, while the barrier and the prefactor beside them are those of r²SCAN's highest alone. A height over it is from single points at both saddles, as the search left them, with spin tested only at a narrow gap. Relaxed HSE06 takes HSE06's."]}, {"hop": "the vacancy moves", "saddles_on_the_way": 4, "film's_change": {"furthest_move": "O by 2.47 Å", "move_over_0.5_Å": "9 O, 1 In and 6 Zn", "bonds_broken": "5 In–O and 7 Zn–O", "bonds_made": "3 In–O and 7 Zn–O"}, "saddle": {"its_unstable_mode_moves_most": "O", "moving_O's_metals": "Zn at 1.93 Å (3 O), In at 2.09 Å (4 O), Zn at 2.13 Å (4 O)", "atoms_within_3.5_Å_of_the_moving_O_xyz": "O 0.00 0.00 0.00; Zn 1.42 0.51 1.20; In -1.13 -1.19 -1.29; Zn 1.41 0.42 -1.55; Zn -0.39 -2.05 1.56; O 2.31 -1.10 1.29; O 0.53 -2.44 -1.53; O 0.70 2.29 -1.70; O -2.87 -1.11 -0.23; Zn -1.11 1.75 -2.33; O 1.67 2.34 1.57; In -2.85 0.09 1.67; O -1.37 -0.11 -3.05; O -1.94 1.93 2.06", "imaginary_wavenumber_cm⁻¹": 95}, "end": {"metals_about_the_emptied_site": "InZn3"}, "end_over_the_start_eV": {"r²SCAN": 0.36, "HSE06": 0.24, "DD-PBE0": 0.24, "HISS": 0.06, "HSE06, relaxed": 0.23}, "barrier_eV": {"r²SCAN": 0.83, "HSE06": 0.8, "DD-PBE0": 0.8, "HISS": 0.74, "HSE06, relaxed": 0.78}, "barrier's_range_across_methods": {"eV": 0.09, "percent_of_their_mean": 12}, "zero-point_change_eV": 0.04, "rates": {"100 °C": {"prefactor_THz": 0.18, "log10_of_the_rate_per_second": {"r²SCAN": 0.1, "HSE06": 0.4, "DD-PBE0": 0.5, "HISS": 1.3, "HSE06, relaxed": 0.7}, "range_in_decades": 1.3}, "250 °C": {"prefactor_THz": 0.23, "log10_of_the_rate_per_second": {"r²SCAN": 3.4, "HSE06": 3.6, "DD-PBE0": 3.7, "HISS": 4.3, "HSE06, relaxed": 3.8}, "range_in_decades": 0.9}, "400 °C": {"prefactor_THz": 0.25, "log10_of_the_rate_per_second": {"r²SCAN": 5.2, "HSE06": 5.4, "DD-PBE0": 5.4, "HISS": 5.9, "HSE06, relaxed": 5.5}, "range_in_decades": 0.7}}}, {"hop": "the vacancy moves", "saddles_on_the_way": 5, "film's_change": {"furthest_move": "O by 3.11 Å", "move_over_0.5_Å": "10 O, 2 In and 9 Zn", "bonds_broken": "5 In–O and 8 Zn–O", "bonds_made": "5 In–O and 6 Zn–O"}, "saddle": {"its_unstable_mode_moves_most": "O", "moving_O's_metals": "Zn at 1.86 Å (4 O), Zn at 1.89 Å (4 O), In at 1.97 Å (4 O)", "atoms_within_3.5_Å_of_the_moving_O_xyz": "O 0.00 0.00 0.00; Zn 1.68 0.14 -0.80; Zn -0.91 1.50 -0.70; In -0.60 -1.72 0.74; O 1.04 2.10 -0.72; O -2.51 -1.56 -0.15; O -0.49 -0.98 2.76; Zn 1.41 -0.26 2.73; O 0.60 -3.05 -0.29; O -2.79 1.45 0.00; Zn 1.29 2.69 1.07; O 1.90 -0.54 -2.67; O 3.41 -0.55 -0.33", "imaginary_wavenumber_cm⁻¹": 81}, "end": {"metals_about_the_emptied_site": "In2Zn2"}, "end_over_the_start_eV": {"r²SCAN": 0.36, "HSE06": 0.27, "DD-PBE0": 0.26, "HISS": 0.09, "HSE06, relaxed": 0.26}, "barrier_eV": {"r²SCAN": 0.87, "HSE06": 0.76, "DD-PBE0": 0.75, "HISS": 0.57, "HSE06, relaxed": 0.77}, "barrier's_range_across_methods": {"eV": 0.3, "percent_of_their_mean": 40}, "zero-point_change_eV": 0.12, "rates": {"100 °C": {"prefactor_THz": 0.0071, "log10_of_the_rate_per_second": {"r²SCAN": -1.8, "HSE06": -0.5, "DD-PBE0": -0.3, "HISS": 2.2, "HSE06, relaxed": -0.6}, "range_in_decades": 4.1}, "250 °C": {"prefactor_THz": 0.012, "log10_of_the_rate_per_second": {"r²SCAN": 1.7, "HSE06": 2.7, "DD-PBE0": 2.8, "HISS": 4.6, "HSE06, relaxed": 2.6}, "range_in_decades": 2.9}, "400 °C": {"prefactor_THz": 0.015, "log10_of_the_rate_per_second": {"r²SCAN": 3.7, "HSE06": 4.5, "DD-PBE0": 4.5, "HISS": 6.0, "HSE06, relaxed": 4.4}, "range_in_decades": 2.3}}}, {"hop": "the vacancy moves", "saddles_on_the_way": 4, "film's_change": {"furthest_move": "O by 1.82 Å", "move_over_0.5_Å": "13 O, 8 Zn and 3 In", "bonds_broken": "4 In–O and 11 Zn–O", "bonds_made": "5 In–O and 9 Zn–O"}, "saddle": {"its_unstable_mode_moves_most": "O", "moving_O's_metals": "Ga at 1.84 Å (4 O), Zn at 2.06 Å (4 O), In at 2.13 Å (6 O), Zn at 2.50 Å (5 O)", "atoms_within_3.5_Å_of_the_moving_O_xyz": "O 0.00 0.00 0.00; Ga 0.64 1.54 0.79; Zn -1.97 0.51 0.26; In 0.58 -1.93 -0.69; Zn -0.80 0.61 -2.28; O -1.03 2.29 0.59; O 0.30 -0.96 -2.63; O 0.90 0.92 2.53; O -1.52 -2.43 -0.26; In 0.76 -1.17 2.77; O 0.96 -2.66 1.37; O 2.61 -1.33 -1.13; O -2.62 1.39 -1.37; O 2.06 2.62 0.30; O -2.95 -0.50 1.53; O -0.10 2.53 -2.23", "imaginary_wavenumber_cm⁻¹": 83}, "end": {"metals_about_the_emptied_site": "In2Zn2"}, "end_over_the_start_eV": {"r²SCAN": 0.6, "HSE06": 0.61, "DD-PBE0": 0.61, "HISS": 0.52, "HSE06, relaxed": 0.62}, "barrier_eV": {"r²SCAN": 1.05, "HSE06": 1.02, "DD-PBE0": 1.02, "HISS": 0.94, "HSE06, relaxed": 1.02}, "barrier's_range_across_methods": {"eV": 0.11, "percent_of_their_mean": 11}, "zero-point_change_eV": 0.05, "rates": {"100 °C": {"prefactor_THz": 0.21, "log10_of_the_rate_per_second": {"r²SCAN": -2.9, "HSE06": -2.5, "DD-PBE0": -2.5, "HISS": -1.4, "HSE06, relaxed": -2.5}, "range_in_decades": 1.5}, "250 °C": {"prefactor_THz": 0.29, "log10_of_the_rate_per_second": {"r²SCAN": 1.3, "HSE06": 1.6, "DD-PBE0": 1.6, "HISS": 2.4, "HSE06, relaxed": 1.6}, "range_in_decades": 1.1}, "400 °C": {"prefactor_THz": 0.33, "log10_of_the_rate_per_second": {"r²SCAN": 3.6, "HSE06": 3.9, "DD-PBE0": 3.9, "HISS": 4.5, "HSE06, relaxed": 3.9}, "range_in_decades": 0.8}}}]}, {"charge": "0", "start": {"vacant_O_site_in_the_perfect_film": {"its_metals_(and_how_many_O_each_has)": "Zn at 1.93 Å (4 O), Zn at 1.95 Å (4 O), In at 2.03 Å (4 O), Zn at 2.43 Å (5 O)", "Bader_charge_e": -1.28, "electron's_potential_energy_over_the_mean_at_O_eV": 0.31}, "trapped_electrons": {"of_the_highest_filled_level": "In with 3 O has 16% (and gains 0.63 e), Zn with 3 O has 11% (and gains 0.25 e), Zn with 3 O has 10% (and gains 0.24 e)", "closest_of_those_metals": "In–Zn at 2.58 Å, against 3.04 in the perfect film"}}, "search": "13 relaxations at neighbouring places, 13 NEBs and 17 saddles", "ionising": "It can give electrons to the conduction band. In r²SCAN the lowest such way found has its top 0.78 eV over the start. That is only an upper bound, and has no rate, since the band lies well over its true edge at this k-point. That way is lower than any hop that was found at this charge, so in r²SCAN it would probably ionise first.", "hops": [{"hop": "the vacancy moves", "saddles_on_the_way": 1, "film's_change": {"furthest_move": "O by 3.52 Å", "move_over_0.5_Å": "1 O and 1 In", "bonds_broken": "1 In–O and 3 Zn–O", "bonds_made": "1 In–O and 3 Zn–O"}, "saddle": {"its_unstable_mode_moves_most": "O", "moving_O's_metals": "Zn at 1.98 Å (3 O), Zn at 2.02 Å (5 O), In at 2.16 Å (5 O), In at 2.33 Å (4 O)", "atoms_within_3.5_Å_of_the_moving_O_xyz": "O 0.00 0.00 0.00; Zn 1.48 1.30 0.19; Zn -0.46 0.31 -1.94; In -1.80 0.93 0.75; In 0.48 -2.17 -0.69; O 1.92 0.81 -1.58; O -0.85 0.55 2.60; O -2.43 0.69 -1.25; O -0.55 -1.61 -2.43; In -1.40 -1.59 2.22; Zn 2.40 -1.20 1.59; O 0.79 -1.85 2.41; O -0.97 -2.97 0.49; O 2.54 0.74 1.75; Zn 2.70 -0.95 -1.59; Zn 0.97 1.08 2.99; O -3.10 -0.86 1.10", "imaginary_wavenumber_cm⁻¹": 139}, "end": {"trapped_electrons": {"of_the_highest_filled_level": "Zn with 3 O has 14% (and gains 0.43 e), In with 4 O has 12% (and gains 0.45 e), Zn with 3 O has 11% (and gains 0.31 e)", "closest_of_those_metals": "Zn–Zn at 2.59 Å, against 3.14 in the perfect film"}, "metals_about_the_emptied_site": "InZn3"}, "end_over_the_start_eV": {"r²SCAN": 0.62, "HSE06": 0.71, "DD-PBE0": 0.72, "HISS": 0.87, "HSE06, relaxed": 0.71}, "barrier_eV": {"r²SCAN": 2.42, "HSE06": 2.78, "DD-PBE0": 2.84, "HISS": 3.18, "HSE06, relaxed": 2.8}, "barrier's_range_across_methods": {"eV": 0.76, "percent_of_their_mean": 27}, "zero-point_change_eV": -0.06, "rates": {"100 °C": {"prefactor_THz": 250.0, "log10_of_the_rate_per_second": {"HSE06": -23.1, "DD-PBE0": -24.0, "HISS": -28.5, "HSE06, relaxed": -23.4}, "range_in_decades": 5.4}, "250 °C": {"prefactor_THz": 220.0, "log10_of_the_rate_per_second": {"HSE06": -12.4, "DD-PBE0": -13.0, "HISS": -16.3, "HSE06, relaxed": -12.6}, "range_in_decades": 3.8}, "400 °C": {"prefactor_THz": 210.0, "log10_of_the_rate_per_second": {"HSE06": -6.5, "DD-PBE0": -6.9, "HISS": -9.5, "HSE06, relaxed": -6.6}, "range_in_decades": 3.0}}, "notes": ["At the saddle, in r²SCAN, the highest filled level lies over the conduction edge or within 0.3 eV of it, so in a larger cell the band may take its electrons.", "At the saddle, in HSE06, DD-PBE0 and HISS, two electrons are unpaired, though the structure was found without spin.", "At the saddle, the program warns of gap_may_close in relaxed HSE06."]}]}], "note_on_the_runs": "A run of rough relaxations has up to four, with the time of all and the steps of the longest.", "run_times": ["rough r²SCAN relaxations of a search, in our DFT code, 7 runs (161 atoms): 51 to 426 s each on 8 vCPUs (AMD EPYC).", "rough r²SCAN bands, with their saddles and descents, in our DFT code, 52 runs (161 atoms): 118 to 1,659 s each on 8 vCPUs (AMD EPYC, Intel Xeon).", "r²SCAN saddle search and single point, in our DFT code, 7 runs (161 atoms): 264 to 492 s each on 8 vCPUs (AMD EPYC, Intel Xeon).", "a rough r²SCAN saddle and its descents, in our DFT code, 2 runs (161 atoms): 459 to 646 s each on 4 vCPUs (AMD EPYC).", "single points in HSE06, DD-PBE0, HISS, with the search for lower states, in our DFT code, 2 runs (161 atoms): 38 to 40 s each on one H100.", "HSE06 saddle search and single point, in our DFT code (161 atoms): 44 s on one H100.", "r²SCAN relaxation and single point, in our DFT code, 5 runs (161 atoms): 226 to 335 s each on 8 vCPUs (AMD EPYC, Intel Xeon).", "HSE06 relaxation and single point, in our DFT code (161 atoms): 24 s on one H100.", "the whole cell's rough r²SCAN force constants, by finite differences, in our DFT code, 6 runs (161 atoms): 162 to 199 s each on one H200.", "the whole cell's rough r²SCAN force constants, by finite differences, in our DFT code, 3 runs (161 atoms): 191 to 198 s each on one H100.", "single points in HSE06, DD-PBE0, HISS, with the search for lower states, in our DFT code, 8 runs (161 atoms): 35 to 280 s each on one H200.", "HSE06 saddle search and single point, in our DFT code, 4 runs (161 atoms): 29 to 35 s each on one H200.", "HSE06 relaxation and single point, in our DFT code, 4 runs (161 atoms): 20 to 25 s each on one H200.", "single points in r²SCAN, HSE06, DD-PBE0, HISS, with the search for lower states, in our DFT code, 4 runs (161 atoms): 43 to 54 s each on one H100."]}